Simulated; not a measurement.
{"film": "amorphous InGaZnO₄ (cooled at 3 K/ps)", "defect": "one F in place of an O", "series": "F atoms in place of O in amorphous InGaZnO₄ (cooled at 3 K/ps), from site to site", "method": "Plane-wave PAW DFT in our DFT code, at the one k-point (¼, ¼, ¼) and at the film's own fixed lattice. r²SCAN found the structures, with the middle of a smooth cutoff at 330 eV in the searches and then at 540 eV. HSE06, DD-PBE0 and HISS are single points at those structures, at 510 eV. DD-PBE0 has 1/ε∞ = 0.275 of exact exchange, by the film's calculated ε∞, and HISS is a double range-separated hybrid. An even number of electrons was relaxed without spin, and then tested for a lower magnetic state in r²SCAN, but not in the hybrids. \"HSE06, relaxed\" is no single point, but has each structure converged again in HSE06. At each charge DFT relaxed starting structures about the site. Where a first round of those gave a form of the wanted sort, with an even number of electrons, a learned potential proposed more. The lowest form of that sort was taken, which needn't be the lowest in the cell. Where hops were searched, it then settled, step by step, into any lower minimum that it reaches with its charge kept, either over less than 0.2 eV or, if that minimum is no hop away, by a way no higher than its lowest hop. The film wasn't annealed about it. At +1 it's the ion F⁻ at the chosen O's site, or within 2.5 Å of it. At −1, r²SCAN searched for a form that traps two further electrons on metals, of which one lies within 4.2 Å of that site or of the ion. Where there is none, or the level (+1/−1) lies over the conduction edge, it's a shallow donor as far as this search shows, and any such trap is at most metastable. Its starts had the ion at or beside its site, so that form and level are for an ion that has had no time to diffuse away. Parting into a neutral vacancy and a distant ion is often lower, and is estimated apart, where both were calculated. That adds the vacancy's formation energy to that of the added ion that is its cell's lowest in r²SCAN, with no interaction or barrier. Charge 0 wasn't searched, since all three traps of one electron that we tested gave it to the band in a larger cell. A hop moves the defect by over 1.5 Å, or changes which anions are bonded to each other. It keeps its charge all the way, and in r²SCAN has a barrier back of at least 0.15 eV. Ways on which the charge leaves for a band weren't aimed at, and don't count. A move of under 2.5 Å counts only if the ion both loses a metal and gains one. Changing places with an O was hardly searched. A hop may only cross the void that it's in, and leaving that can take several times as much, so the lowest doesn't show how mobile it is. Its hops were aimed at places between the film's atoms. Most leave its own site vacant, though an O may move in. Those by way of a second vacancy, which may be far lower, weren't searched. A hop's barrier is r²SCAN's highest saddle over the start, with no zero-point energy or correction for images. Where it has several, those within 0.1 eV of that one were tested too, and some lower ones, as where its prefactor is large. Its rate adds the waiting time over any of them that lengthens the wait by a quarter or more in some method. An untested one may still be the slowest. A rate is along that one way, and counts no time in any minimum but the start. A hop's end may fall further. A single hop may be undone, so these aren't the activation energies of diffusion. Climbing-image nudged elastic bands (NEBs) ran towards the likeliest neighbouring minima. A saddle was sought at each hump, and any that converged was relaxed down both sides, until saddles, or NEBs with no hump, joined the two ends, or a few rounds had run. The lowest hops found are given, with each sort of end in turn. Rates are from harmonic transition-state theory with quantum modes and no thermal expansion, times Skodje and Truhlar's tunnelling factor for a parabolic barrier. A prefactor is one saddle's rate divided by exp(−barrier/kT), so it includes the zero-point energy, which the barrier leaves out. Every method's rate has r²SCAN's prefactor, in which any other mode within 15 cm⁻¹ of zero counts as 15. The modes are the whole cell's, at the lower cutoff. Structures and charges are r²SCAN's. A way that was still unjoined after a few rounds of NEBs was dropped, unless those put it under every joined hop, in which case more were run. In, Ga and Zn count as bonded to O, F or N within 2.65, 2.35 and 2.5 Å, and to Cl within 0.35 more. Two anions are bonded within 2.1 Å, or 2.3 with Cl. A metal's count of O leaves out an added O₂. Its bond to O is broken or made if it passes that length by 0.15 Å on both sides.", "film's_making": "The film is modelled by 8 cubic, periodic and stoichiometric cells of 168 atoms, with no surface and no hydrogen of their own. A learned potential cooled each from a melt, at 3 K/ps from 1,900 to 700 K, at no pressure. r²SCAN relaxed the cells to zero pressure, though a cube keeps a shear stress of about 1 GPa, and aged them: it put a vacancy (neutral, and +2) or a proton at each O, or a hydride beside each metal atom, relaxed, undid that and relaxed again, and kept any form that was over 0.04 eV lower with no O–O or metal–metal bond. A wider search can still find lower ones. A sputtered or ALD film isn't made so, and its structure may differ.", "known_errors": "At 14 sites of seven such defects in two compositions, r²SCAN's search was repeated with about twice the starts and paths. Two, of F and Cl in an O's place, found lower starts and hadn't ended. Of the others' 14 lowest barriers, eight stayed within 0.05 eV, and six fell, by 3 to 23%, so a lower hop is often missed. Converged again in cells four times as large, in r²SCAN at the lower cutoff, 13 barriers moved by 0.06 eV (root mean square; 4% of their mean), and one of them by about 20%. Another, which moves 26 atoms, didn't converge there. At the same structures, 94 r²SCAN barriers, none of them O₂'s, differed in VASP by 0.05 eV (root mean square; 4% of their mean), and the oxide ion's by 9%. Against the RPA at the same structures, 131 barriers of F, Cl, N₂ and the oxide ion differed by 8% in r²SCAN, 4% in HSE06, 5% in DD-PBE0 and 14% in HISS (root mean squares, over their mean of 1.3 eV). These defects' prefactors weren't tested, and nor was the harmonic approximation.", "lab_check": "We know of no measured barrier or rate that is surely this defect's, so these values are unchecked.", "cell": {"atoms": "In24 Ga24 Zn24 O96", "side_Å": 12.95, "film's_density_g/cm³": 5.88}, "site": "cell 2, site 92 (In2Zn), an O that was chosen at random, apart from its cell's others", "charges": [{"charge": "+1", "start": {"it_is": "a fluoride ion", "its_anions": [{"atom": "F", "its_metals_(and_how_many_O_each_has)": "In at 2.09 Å (3 O), In at 2.16 Å (5 O)", "Bader_charge_e": -0.78}]}, "search": "18 relaxations at neighbouring places, 10 NEBs and 9 saddles, some of which may be the same", "hops": [{"hop": "F moves to another place", "its_move_Å": 4.54, "its_metals": {"kept": "none", "lost": "In2", "gained": "InZn"}, "from_its_site_at_the_start_and_the_end_Å": [1.1, 5.0], "an_O_ends_within_1_Å_of_where_it_was": false, "saddles_on_the_way": 1, "film's_change": {"furthest_move": "F by 4.54 Å", "move_over_0.5_Å": "1 F, 6 O, 1 Zn, 1 Ga and 1 In", "bonds_broken": "3 In–O, 1 Ga–O and 1 Zn–O", "bonds_made": "3 In–O, 1 Ga–O and 2 Zn–O"}, "saddle": {"its_unstable_mode_moves_most": "F", "its_anions": [{"atom": "F", "its_metals_(and_how_many_O_each_has)": "Zn at 2.02 Å (3 O), Zn at 2.07 Å (4 O), Ga at 2.22 Å (4 O)", "Bader_charge_e": -0.82}], "atoms_within_3.5_Å_of_the_moving_F_xyz": "F 0.00 0.00 0.00; Zn -1.04 -1.54 0.79; Zn -1.13 1.50 0.87; Ga 1.71 1.35 -0.45; O 0.85 0.95 -2.14; O -2.32 -0.11 0.95; Ga 0.55 -0.92 -2.32; O 0.54 2.45 0.51; O 2.56 -0.21 0.26; O 0.62 -2.31 -1.18; O 0.65 -2.08 1.68; In 1.89 -0.59 2.34; Zn 2.10 -2.26 0.04; O -2.30 1.04 -2.38; Ga -0.64 1.86 -2.88", "imaginary_wavenumber_cm⁻¹": 95}, "end": {"it_is": "a fluoride ion", "its_anions": [{"atom": "F", "its_metals_(and_how_many_O_each_has)": "Zn at 1.98 Å (4 O), In at 2.10 Å (5 O)", "Bader_charge_e": -0.81}]}, "end_over_the_start_eV": {"r²SCAN": 1.13, "HSE06": 1.15, "DD-PBE0": 1.16, "HISS": 1.21, "HSE06, relaxed": 1.15}, "barrier_eV": {"r²SCAN": 1.83, "HSE06": 1.84, "DD-PBE0": 1.86, "HISS": 1.94, "HSE06, relaxed": 1.84}, "barrier's_range_across_methods": {"eV": 0.11, "percent_of_their_mean": 6}, "repeats": [{"method": "Exact exchange with RPA correlation in our DFT code, on r²SCAN's orbitals, with a screening cutoff of 200 eV and at the same k-point and structures. The program warns of so coarse a mesh, but in one InGaZnO₄ cell a 2×2×2 one moved a level and two barriers of vacancies or H by under 0.01 eV (about 1% of a barrier).", "barrier_eV": 1.84}], "zero-point_change_eV": -0.04, "rates": {"100 °C": {"prefactor_THz": 150.0, "log10_of_the_rate_per_second": {"r²SCAN": -10.6, "HSE06": -10.7, "DD-PBE0": -10.9, "HISS": -12.1, "HSE06, relaxed": -10.7}, "range_in_decades": 1.5}, "250 °C": {"prefactor_THz": 140.0, "log10_of_the_rate_per_second": {"r²SCAN": -3.5, "HSE06": -3.6, "DD-PBE0": -3.7, "HISS": -4.6, "HSE06, relaxed": -3.6}, "range_in_decades": 1.1}, "400 °C": {"prefactor_THz": 140.0, "log10_of_the_rate_per_second": {"r²SCAN": 0.4, "HSE06": 0.3, "DD-PBE0": 0.2, "HISS": -0.4, "HSE06, relaxed": 0.4}, "range_in_decades": 0.8}}}], "barriers_of_the_other_hops_that_were_found,_in_r²SCAN_at_the_lower_cutoff_eV": [1.89, 2.13, 3.16]}], "note_on_the_runs": "A run of rough relaxations has up to four, with the time of all and the steps of the longest.", "run_times": ["rough r²SCAN relaxations of a search, in our DFT code, 5 runs (168 atoms): 328 to 1,139 s each on 4 vCPUs (AMD EPYC, Intel Xeon).", "rough r²SCAN bands, with their saddles and descents, in our DFT code, 10 runs (168 atoms): 334 to 12,646 s each on 4 vCPUs (AMD EPYC, Intel Xeon).", "r²SCAN saddle search and single point, in our DFT code (168 atoms): 351 s on 8 vCPUs (AMD EPYC 9755).", "single points in HSE06, DD-PBE0, HISS, with the search for lower states, in our DFT code, 2 runs (168 atoms): 43 to 44 s each on one H100.", "HSE06 saddle search and single point, in our DFT code (168 atoms): 30 s on one H100.", "r²SCAN relaxation and single point, in our DFT code (168 atoms): 244 s on 8 vCPUs (AMD EPYC 9755).", "HSE06 relaxation and single point, in our DFT code (168 atoms): 25 s on one H100.", "the whole cell's rough r²SCAN force constants, by finite differences, in our DFT code, 2 runs (168 atoms): 203 to 207 s each on one H100.", "single point with r²SCAN, then the RPA, in our DFT code, 2 runs (168 atoms): 96 to 97 s each on one H100."]}